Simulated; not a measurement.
{"property": "how strain changes a point defect's energies", "host": "diamond", "formula": "C", "defect": "B on a site of C paired with B on a site of C", "symbol": "B_C–B_C", "method": "Plane-wave PAW DFT, in a supercell of 256 sites with one k-point away from Γ, Gaussian smearing of 0.01 eV and no symmetry, at 0 K and without vibrations, dispersion or spin–orbit coupling. Each charge starts from its own lowest site, structure and spin, which a search of many sites, rebonded shapes and random moves had found in r²SCAN and HSE06, without strain and with an older build. HSE06 relaxed the atoms to 0.005 eV/Å without strain, and to 0.01 at each strain of the series. DD-r²SCAN and r²SCAN each moved the atoms again, without strain. Each method has its own lattice and elastic constants, and its cutoff's middle is 390 eV in HSE06, 450 eV in DD-r²SCAN and 450 eV in r²SCAN. DD-r²SCAN is a dielectric-dependent global hybrid on r²SCAN, whose 17.3% of exact exchange is the inverse of r²SCAN's optical permittivity. G₀W₀ gives only the slope of the host's gap, on r²SCAN's orbitals and lattice and among 6×6×6 k-points. Each relaxed cell was searched for lower electronic states, with an open shell's net spin held. A strained one starts from the unstrained structure and magnetic order, so another form may come lower under strain. Dipoles come from the stress less the perfect supercell's, averaged over the defect's own symmetry. Charged formation energies have Kumagai and Oba's correction, with r²SCAN's static permittivity and its slope in the strain. Their dipoles take the band edge's own slope, in place of the program's estimated offset.", "known_error": "Against measurements, and as a share of their mean size, HSE06 missed the volumes of 12 dopants in Si, Ge, GaAs and diamond by 20% on average, the pressure shifts of 16 levels in Si, Ge, GaAs and InP by 19%, and the traceless dipoles of 6 defects in Si and diamond by 26%, with every clear sign right. Most of those levels' shifts are largely the band's own. No other host was checked, and so no oxide or nitride.", "definitions": "Strain and stress are positive in tension. The conventional cell's a lies along x and its b in the plane of x and y, and tensors are listed as xx, yy, zz, yz, xz and xy. The elastic dipole is minus the formation energy's slope in the strain, with the atoms' chemical potentials fixed. The relaxation volume is that energy's slope in the pressure, where 1 Å³ is 6.24 meV/GPa. It's the crystal's change of volume at a fixed number of sites. An atom's listed neighbours are only its nearest, and may leave out bonds that are over about a tenth longer. A charged defect's values depend on where its electrons go, and have the Fermi level tied to the valence band's top unless they name the conduction band. Where a strain splits either edge, dipoles and slopes take its mean, while the series takes the highest valence state and the lowest conduction one. Under biaxial strain the crystal is a film on the named plane with a free face, and under uniaxial stress a bar along the named direction with free sides, both by linear elasticity. Slopes are for the printed orientation under each equivalent plane or direction. The series takes at each sign the one that lowers the energy most, as if the defect could turn. Each charge is oriented and turned by itself, so the difference of two charges' printed slopes needn't be a level's.", "notes": ["At the charge -2: In the search this pair lay above its separated parts at every Fermi level, so it isn't bound, and would last only while they can't move."], "host_crystal": {"space_group": "Fd-3m", "a_b_c_Å": {"HSE06": [3.545, 3.545, 3.545], "DD-r²SCAN": [3.546, 3.546, 3.546], "r²SCAN": [3.56, 3.56, 3.56]}, "volume_per_atom_Å3": {"HSE06": 5.57, "DD-r²SCAN": 5.57, "r²SCAN": 5.64}, "bulk_modulus_GPa": {"HSE06": 471, "DD-r²SCAN": 471, "r²SCAN": 451}, "elastic_constants_in_HSE06_GPa": {"C11": 1138, "C12": 137, "C44": 609}, "band_gap_eV": {"HSE06": 5.33, "DD-r²SCAN": 5.62, "r²SCAN": 4.36}, "gap_under_pressure_meV_per_GPa": {"HSE06": 5.3, "DD-r²SCAN": 5.4, "r²SCAN": 5.1, "G₀W₀": 6.2}, "dipole_to_add_per_unit_charge_for_the_conduction_band_in_HSE06_eV": [2.5, 2.5, 2.5, 0.0, 0.0, 0.0]}, "states": [{"charge": 0, "net_spin_μB": 0, "structure_in_HSE06": {"point_group_within_0.04_Å": "-3m", "in_words": "One B has 3 C at 1.53 Å, and lies 0.25 Å from a site of C, which in the perfect crystal has 4 neighbours at a mean 1.53 Å. A second has the same distances.", "nearest_atoms_Å": ["B 0.58 0.58 0.59", "B -0.58 -0.58 -0.59", "C 1.34 -0.50 1.34", "C -0.50 1.35 1.35", "C -1.34 -1.34 0.50", "C -1.34 0.50 -1.34", "C 1.34 1.34 -0.50", "C 0.50 -1.35 -1.35"]}, "Bader_charges_and_volumes_in_HSE06": "B +1.90 e and 2.3 Å³; B +1.90 e and 2.3 Å³", "elastic_dipole_eV": {"HSE06": [12.7, 12.7, 12.7, -2.6, -2.6, -2.6], "DD-r²SCAN": [12.8, 12.8, 12.8, -2.5, -2.5, -2.5], "r²SCAN": [11.9, 11.9, 11.9, -2.6, -2.6, -2.6]}, "relaxation_volume_Å3": {"HSE06": 4.3, "DD-r²SCAN": 4.3, "r²SCAN": 4.2}, "slopes_of_the_formation_energy": {"meV_per_%_of_biaxial_strain": {"(0 0 1), (0 1 0), (1 0 0)": {"HSE06": -223, "DD-r²SCAN": -227, "r²SCAN": -213}}, "meV_per_%_of_strain_under_uniaxial_stress": {"[1 1 0], [0 1 1], [1 0 1]": {"HSE06": -84, "DD-r²SCAN": -87, "r²SCAN": -79}, "[1 -1 0], [1 0 -1], [0 1 -1]": {"HSE06": -137, "DD-r²SCAN": -137, "r²SCAN": -131}}}}, {"charge": -1, "net_spin_μB": 1, "structure_in_HSE06": {"point_group_within_0.04_Å": "-3m", "in_words": "One B has 3 C at 1.55 Å and 1 B at 1.77 Å, and lies on a site of C, which in the perfect crystal has 4 neighbours at a mean 1.53 Å. A second has the same distances. The largest moments, in μB, are 0.24 on B and 0.24 on B.", "nearest_atoms_Å": ["B 0.51 0.51 0.51", "B -0.51 -0.51 -0.51", "C 1.35 -0.48 1.35", "C -0.48 1.35 1.35", "C -1.35 -1.35 0.48", "C -1.35 0.48 -1.35", "C 1.35 1.35 -0.48", "C 0.48 -1.35 -1.35"]}, "Bader_charges_and_volumes_in_HSE06": "B +1.62 e and 2.8 Å³; B +1.62 e and 2.8 Å³", "elastic_dipole_eV": {"HSE06": [11.3, 11.3, 11.3, -2.2, -2.2, -2.2], "DD-r²SCAN": [11.4, 11.4, 11.4, -2.1, -2.1, -2.1], "r²SCAN": [10.8, 10.8, 10.8, -2.0, -2.0, -2.0]}, "relaxation_volume_Å3": {"HSE06": 3.9, "DD-r²SCAN": 3.9, "r²SCAN": 3.8}, "relaxation_volume_with_the_Fermi_level_at_the_conduction_band_Å3": {"HSE06": 3.0, "DD-r²SCAN": 3.0, "r²SCAN": 3.0}, "slopes_of_the_formation_energy": {"meV_per_%_of_biaxial_strain": {"(0 0 1), (0 1 0), (1 0 0)": {"HSE06": -199, "DD-r²SCAN": -203, "r²SCAN": -193}}, "meV_per_%_of_strain_under_uniaxial_stress": {"[1 1 0], [0 1 1], [1 0 1]": {"HSE06": -77, "DD-r²SCAN": -79, "r²SCAN": -75}, "[1 -1 0], [1 0 -1], [0 1 -1]": {"HSE06": -120, "DD-r²SCAN": -122, "r²SCAN": -116}}}}, {"charge": -2, "net_spin_μB": 0, "structure_in_HSE06": {"point_group_within_0.04_Å": "-3m", "in_words": "One B has 3 C at 1.57 Å and 1 B at 1.61 Å, and lies on a site of C, which in the perfect crystal has 4 neighbours at a mean 1.53 Å. A second has the same distances.", "nearest_atoms_Å": ["B -0.47 0.47 0.47", "B 0.47 -0.47 -0.47", "C -1.36 -0.46 1.36", "C 1.36 0.46 -1.36", "C -1.36 1.36 -0.46", "C 1.36 -1.36 0.46", "C 0.46 1.36 1.36", "C -0.46 -1.36 -1.36"]}, "Bader_charges_and_volumes_in_HSE06": "B +1.36 e and 3.1 Å³; B +1.36 e and 3.1 Å³", "elastic_dipole_eV": {"HSE06": [11.2, 11.2, 11.2, 0.1, -0.1, -0.1], "DD-r²SCAN": [11.3, 11.3, 11.3, 0.1, -0.1, -0.1], "r²SCAN": [10.7, 10.7, 10.7, 0.1, -0.1, -0.1]}, "relaxation_volume_Å3": {"HSE06": 3.8, "DD-r²SCAN": 3.8, "r²SCAN": 3.8}, "relaxation_volume_with_the_Fermi_level_at_the_conduction_band_Å3": {"HSE06": 2.1, "DD-r²SCAN": 2.1, "r²SCAN": 2.2}, "slopes_of_the_formation_energy": {"meV_per_%_of_biaxial_strain": {"(0 0 1), (0 1 0), (1 0 0)": {"HSE06": -197, "DD-r²SCAN": -201, "r²SCAN": -191}}, "meV_per_%_of_strain_under_uniaxial_stress": {"[1 1 0], [1 0 1], [0 1 -1]": {"HSE06": -97, "DD-r²SCAN": -98, "r²SCAN": -93}, "[1 -1 0], [1 0 -1], [0 1 1]": {"HSE06": -99, "DD-r²SCAN": -100, "r²SCAN": -95}}}}], "levels": [{"transition": "(0/-1)", "above_the_valence_band_eV": {"HSE06": 1.35, "DD-r²SCAN": 1.38, "r²SCAN": 0.87}, "growth_of_its_distance_from_the_valence_band_meV_per_GPa": {"HSE06": -3, "DD-r²SCAN": -3, "r²SCAN": -2}, "growth_of_its_distance_from_the_conduction_band_meV_per_GPa": {"HSE06": 8, "DD-r²SCAN": 8, "r²SCAN": 8}}, {"transition": "(-1/-2)", "above_the_valence_band_eV": {"HSE06": 2.75, "DD-r²SCAN": 2.91, "r²SCAN": 2.29}, "growth_of_its_distance_from_the_valence_band_meV_per_GPa": {"HSE06": 0, "DD-r²SCAN": 0, "r²SCAN": 0}, "growth_of_its_distance_from_the_conduction_band_meV_per_GPa": {"HSE06": 6, "DD-r²SCAN": 6, "r²SCAN": 5}}], "agreement_of_the_methods": "Each of the defect's volumes and slopes has 3 methods. Of the 16 that aren't close to zero, they agree on every sign, and their range is a median 5% of the largest size.", "series_in_HSE06": {"hydrostatic_pressure": {"volume_change_%": [-1.5, 0.0, 1.5], "pressure_GPa": [7.27, 0.0, -6.85], "band_gap_eV": [5.365, 5.327, 5.29], "charge_0": {"change_in_formation_energy_meV": [190, 0, -190], "mean_distance_from_B_to_its_3_nearest_C_Å": [1.52, 1.526, 1.533]}, "charge_-1": {"change_in_formation_energy_meV": [170, 0, -170], "mean_distance_from_B_to_its_3_nearest_C_Å": [1.543, 1.551, 1.558]}, "charge_-2": {"change_in_formation_energy_meV": [169, 0, -169], "mean_distance_from_B_to_its_3_nearest_C_Å": [1.559, 1.567, 1.575]}, "(0/-1)_above_the_valence_band_eV": [1.325, 1.345, 1.365], "(-1/-2)_above_the_valence_band_eV": [2.752, 2.753, 2.754]}, "biaxial_strain_on_(0 0 1)_unless_another_is_named": {"strain_%": [-2.0, -1.0, 0.0, 1.0, 2.0], "stress_GPa": [-26.75, -12.89, 0.0, 11.97, 23.08], "volume_change_per_unit_strain": 1.76, "band_gap_eV": [5.068, 5.2, 5.327, 4.951, 4.59], "rise_of_the_valence_top_beyond_its_mean_slope_meV": [146, 69, 0, 130, 254], "what_spin–orbit_coupling_would_add_to_that_rise_meV": [0, 0, 0, -5, -5], "charge_0": {"change_in_formation_energy_meV": [386, 209, 0, -235, -491], "mean_distance_from_B_to_its_3_nearest_C_Å": [1.512, 1.519, 1.526, 1.534, 1.543]}, "charge_-1": {"change_in_formation_energy_meV": [228, 124, 0, -335, -673], "mean_distance_from_B_to_its_3_nearest_C_Å": [1.534, 1.542, 1.551, 1.559, 1.568]}, "charge_-2": {"change_in_formation_energy_meV": [104, 59, 0, -458, -905], "mean_distance_from_B_to_its_3_nearest_C_Å": [1.549, 1.558, 1.567, 1.577, 1.586]}, "(0/-1)_above_the_valence_band_eV": [1.187, 1.26, 1.345, 1.246, 1.163], "(-1/-2)_above_the_valence_band_eV": [2.63, 2.688, 2.753, 2.63, 2.521]}, "uniaxial_stress_along_[1 1 0]_unless_another_is_named": {"strain_%": [-1.0, 0.0, 1.0], "stress_GPa": [-12.67, 0.0, 11.93], "volume_change_per_unit_strain": 0.87, "band_gap_eV": [5.246, 5.327, 5.129], "rise_of_the_valence_top_beyond_its_mean_slope_meV": [52, 0, 63], "what_spin–orbit_coupling_would_add_to_that_rise_meV": [-4, 0, -4], "charge_0": {"direction": ["[1 1 0]", null, "[1 -1 0]"], "change_in_formation_energy_meV": [69, 0, -134], "mean_distance_from_B_to_its_3_nearest_C_Å": [1.525, 1.526, 1.533]}, "charge_-1": {"direction": ["[1 1 0]", null, "[1 -1 0]"], "change_in_formation_energy_meV": [18, 0, -182], "mean_distance_from_B_to_its_3_nearest_C_Å": [1.548, 1.551, 1.557]}, "charge_-2": {"direction": ["[1 1 0]", null, "[1 -1 0]"], "change_in_formation_energy_meV": [-8, 0, -225], "mean_distance_from_B_to_its_3_nearest_C_Å": [1.561, 1.567, 1.57]}, "(0/-1)_above_the_valence_band_eV": [1.294, 1.345, 1.297], "(-1/-2)_above_the_valence_band_eV": [2.727, 2.753, 2.711]}}, "run_times": ["HSE06 relaxation and search for lower states of the perfect supercell, in the DFT code (256 atoms): 571 s on 8 vCPUs (AMD EPYC).", "HSE06 relaxation and search for lower states, in the DFT code, 3 runs (256 atoms): 20 to 21 s each on one H200.", "HSE06 relaxations and searches for lower states under strain of the perfect supercell, in the DFT code, 2 runs (256 atoms): 35 to 40 s each on one H200.", "HSE06 relaxations and searches for lower states under strain of the perfect supercell, in the DFT code, 2 runs (256 atoms): 37 to 60 s each on one H100.", "HSE06 relaxations and searches for lower states under strain, in the DFT code, 3 runs (256 atoms): 102 to 136 s each on one H200.", "DD-r²SCAN relaxation and search for lower states of the perfect supercell, in the DFT code (256 atoms): 37 s on one H200.", "DD-r²SCAN relaxation and search for lower states, in the DFT code, 3 runs (256 atoms): 27 to 39 s each on one H200.", "r²SCAN relaxation and search for lower states of the perfect supercell, in the DFT code (256 atoms): 114 s on 8 vCPUs (AMD EPYC).", "r²SCAN relaxation and search for lower states, in the DFT code, 3 runs (256 atoms): 77 to 166 s each on 8 vCPUs (AMD EPYC, Intel Xeon)."]}